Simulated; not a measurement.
{"series": "On surfaces of HfO₂ that end in a halide, a metal atom takes 1 PMe₃", "what_changes": "the face or the site", "about": "These values are gathered from the members' own records, and the series may have further members that aren't given here. A pair of members is compared in the methods that have both. The methods disagree on it if two put it in opposite orders, each by more than any stated margin, and it's otherwise too close to tell if one is within that margin. Signs are counted likewise. A percentage is null where the mean size is within the margin. Agreement between methods doesn't show that they're right.", "quantities": [{"quantity": "the energy to take up the last ligand, in eV", "methods_and_checks": ["A model of a step in thermal atomic layer etching. Materials and reagents are varied systematically, so this pair needn't be a known or workable etch. Each value is the energy of its equation's right side less the left, so a large positive one is a very unfavourable step. What isn't in square brackets is a gas. Each gas is the one written molecule, though some would condense or form dimers, as those of Al and Ga do strongly. Plane-wave PAW DFT, with no zero-point terms. Learned potentials proposed the structures, r²SCAN+rVV10 converged them, and any other method is a single point on those. RPBE has no dispersion term, so can put a state that dispersion binds, as it does a large adsorbed molecule, far too high. This sort of step hasn't been checked against measurements on surfaces. With two or more ligands on the atom, one search alone can miss a far lower form. "], "members": [{"member": "amorphous HfO₂ with 6.7 F per nm²", "note": "[surface] + PMe₃ → [Hf with 1 PMe₃]. It starts from a rebuilt surface, 0.21 eV below the prepared one in r²SCAN+rVV10, in which the Hf atom has 5 F and 1 O as neighbours. An O and an F beside that atom have traded sites. With 1 PMe₃, 1 of the surface's own O has changed site. That state's energy includes this, on which the methods can differ much. PMe₃ is trimethylphosphine. By a learned potential, the surface with 1 PMe₃ on its Hf atom is metastable by about 0.4 eV. The whole face can rebuild to a lower form. Its own record lists a doubt.", "r²SCAN+rVV10": -1.17, "HSE06-D3(BJ)": -1.11, "rev-vdW-DF2": -0.84, "RPBE": 0.41, "ωB97M-V": -1.2}, {"member": "chlorinated monoclinic HfO₂(-111), with 9.2 Cl per nm²", "note": "One of its states wasn't found as a sound minimum, though it may have one."}, {"member": "fluorinated monoclinic HfO₂(-111), with 18.3 F per nm²", "note": "[surface] + PMe₃ → [Hf with 1 PMe₃]. It starts from a rebuilt surface, 1.19 eV below the prepared one in r²SCAN+rVV10, in which the Hf atom has already come out onto the surface, 6.3 Å from its site, and has 6 F as neighbours. An O and an F have also traded sites 8 Å from that atom, which gives 0.2 eV of that gain. With 1 PMe₃, 1 of the surface's own O has changed site. That state's energy includes this, on which the methods can differ much. With 1 PMe₃, the Hf atom has moved 6.6 Å from its place in the rebuilt surface. PMe₃ is trimethylphosphine. By a learned potential, the surface with 1 PMe₃ on its Hf atom is metastable by about 0.6 eV. The whole face can rebuild to a lower form. Its own record lists a doubt.", "r²SCAN+rVV10": -1.71, "HSE06-D3(BJ)": -1.68, "rev-vdW-DF2": -1.32, "RPBE": 0.08, "ωB97M-V": -1.71}], "agreement": {"margin": 0.03, "all methods but RPBE": {"on_each_member's_sign": {"agree": 2, "disagree": 0}, "on_each_pair's_order": {"agree": 1, "disagree": 0}}, "all methods": {"on_each_member's_sign": {"agree": 0, "disagree": 2}, "on_each_pair's_order": {"agree": 1, "disagree": 0}}, "HSE06-D3(BJ) against r²SCAN+rVV10": {"on_each_member's_sign": {"agree": 2, "disagree": 0}, "on_each_pair's_order": {"agree": 1, "disagree": 0}, "mean_difference": 0.045, "mean_absolute_difference_as_percent_of_the_mean_size": 3.1, "mean_absolute_difference_in_changes_between_members_as_percent_of_their_mean_size": 5.6}, "rev-vdW-DF2 against r²SCAN+rVV10": {"on_each_member's_sign": {"agree": 2, "disagree": 0}, "on_each_pair's_order": {"agree": 1, "disagree": 0}, "mean_difference": 0.36, "mean_absolute_difference_as_percent_of_the_mean_size": 25.0, "mean_absolute_difference_in_changes_between_members_as_percent_of_their_mean_size": 11.1}, "ωB97M-V against r²SCAN+rVV10": {"on_each_member's_sign": {"agree": 2, "disagree": 0}, "on_each_pair's_order": {"agree": 1, "disagree": 0}, "mean_difference": -0.015, "mean_absolute_difference_as_percent_of_the_mean_size": 1.0, "mean_absolute_difference_in_changes_between_members_as_percent_of_their_mean_size": 5.6}, "RPBE against r²SCAN+rVV10": {"on_each_member's_sign": {"agree": 0, "disagree": 2}, "on_each_pair's_order": {"agree": 1, "disagree": 0}, "mean_difference": 1.69, "mean_absolute_difference_as_percent_of_the_mean_size": 117.0, "mean_absolute_difference_in_changes_between_members_as_percent_of_their_mean_size": 38.9}}}, {"quantity": "the energy for the atom to leave with its ligands, in eV", "methods_and_checks": ["A model of a step in thermal atomic layer etching. Materials and reagents are varied systematically, so this pair needn't be a known or workable etch. Each value is the energy of its equation's right side less the left, so a large positive one is a very unfavourable step. What isn't in square brackets is a gas. Each gas is the one written molecule, though some would condense or form dimers, as those of Al and Ga do strongly. Plane-wave PAW DFT, with no zero-point terms. Learned potentials proposed the structures, r²SCAN+rVV10 converged them, and any other method is a single point on those. RPBE has no dispersion term, so can put a state that dispersion binds, as it does a large adsorbed molecule, far too high. This sort of step hasn't been checked against measurements on surfaces. With two or more ligands on the atom, one search alone can miss a far lower form. "], "members": [{"member": "amorphous HfO₂ with 6.7 F per nm²", "note": "[Hf with 1 PMe₃] → [vacancy] + HfF₄(PMe₃). It starts from a rebuilt surface, 0.21 eV below the prepared one in r²SCAN+rVV10, in which the Hf atom has 5 F and 1 O as neighbours. An O and an F beside that atom have traded sites. With 1 PMe₃, 1 of the surface's own O has changed site. That state's energy includes this, on which the methods can differ much. Around the vacancy, 1 of the surface's own O has changed site. That state's energy includes this, on which the methods can differ much. By a learned potential, the surface with 1 PMe₃ on its Hf atom is metastable by about 0.4 eV. The whole face can rebuild to a lower form. Its own record lists a doubt.", "r²SCAN+rVV10": 4.7, "HSE06-D3(BJ)": 4.41, "rev-vdW-DF2": 3.63, "RPBE": 0.98, "ωB97M-V": 4.93}, {"member": "chlorinated monoclinic HfO₂(-111), with 9.2 Cl per nm²", "note": "One of its states wasn't found as a sound minimum, though it may have one."}, {"member": "fluorinated monoclinic HfO₂(-111), with 18.3 F per nm²", "note": "[Hf with 1 PMe₃] → [vacancy] + HfF₄(PMe₃). It starts from a rebuilt surface, 1.19 eV below the prepared one in r²SCAN+rVV10, in which the Hf atom has already come out onto the surface, 6.3 Å from its site, and has 6 F as neighbours. An O and an F have also traded sites 8 Å from that atom, which gives 0.2 eV of that gain. With 1 PMe₃, 1 of the surface's own O has changed site. That state's energy includes this, on which the methods can differ much. With 1 PMe₃, the Hf atom has moved 6.6 Å from its place in the rebuilt surface. By a learned potential, the surface with 1 PMe₃ on its Hf atom is metastable by about 0.6 eV. The whole face can rebuild to a lower form. Its own record lists a doubt.", "r²SCAN+rVV10": 3.5, "HSE06-D3(BJ)": 3.3, "rev-vdW-DF2": 2.66, "RPBE": 0.38, "ωB97M-V": 3.64}], "agreement": {"margin": 0.03, "all methods but RPBE": {"on_each_member's_sign": {"agree": 2, "disagree": 0}, "on_each_pair's_order": {"agree": 1, "disagree": 0}}, "all methods": {"on_each_member's_sign": {"agree": 2, "disagree": 0}, "on_each_pair's_order": {"agree": 1, "disagree": 0}}, "HSE06-D3(BJ) against r²SCAN+rVV10": {"on_each_member's_sign": {"agree": 2, "disagree": 0}, "on_each_pair's_order": {"agree": 1, "disagree": 0}, "mean_difference": -0.245, "mean_absolute_difference_as_percent_of_the_mean_size": 6.0, "mean_absolute_difference_in_changes_between_members_as_percent_of_their_mean_size": 7.5}, "rev-vdW-DF2 against r²SCAN+rVV10": {"on_each_member's_sign": {"agree": 2, "disagree": 0}, "on_each_pair's_order": {"agree": 1, "disagree": 0}, "mean_difference": -0.955, "mean_absolute_difference_as_percent_of_the_mean_size": 23.3, "mean_absolute_difference_in_changes_between_members_as_percent_of_their_mean_size": 19.2}, "ωB97M-V against r²SCAN+rVV10": {"on_each_member's_sign": {"agree": 2, "disagree": 0}, "on_each_pair's_order": {"agree": 1, "disagree": 0}, "mean_difference": 0.185, "mean_absolute_difference_as_percent_of_the_mean_size": 4.5, "mean_absolute_difference_in_changes_between_members_as_percent_of_their_mean_size": 7.5}, "RPBE against r²SCAN+rVV10": {"on_each_member's_sign": {"agree": 2, "disagree": 0}, "on_each_pair's_order": {"agree": 1, "disagree": 0}, "mean_difference": -3.42, "mean_absolute_difference_as_percent_of_the_mean_size": 83.4, "mean_absolute_difference_in_changes_between_members_as_percent_of_their_mean_size": 50.0}}}, {"quantity": "the energy of the whole removal from this site, in eV", "methods_and_checks": ["A model of a step in thermal atomic layer etching. Materials and reagents are varied systematically, so this pair needn't be a known or workable etch. Each value is the energy of its equation's right side less the left, so a large positive one is a very unfavourable step. What isn't in square brackets is a gas. Each gas is the one written molecule, though some would condense or form dimers, as those of Al and Ga do strongly. Plane-wave PAW DFT, with no zero-point terms. Learned potentials proposed the structures, r²SCAN+rVV10 converged them, and any other method is a single point on those. RPBE has no dispersion term, so can put a state that dispersion binds, as it does a large adsorbed molecule, far too high. This sort of step hasn't been checked against measurements on surfaces. With two or more ligands on the atom, one search alone can miss a far lower form. "], "members": [{"member": "amorphous HfO₂ with 6.7 F per nm²", "note": "[surface] + PMe₃ → [vacancy] + HfF₄(PMe₃). It starts from a rebuilt surface, 0.21 eV below the prepared one in r²SCAN+rVV10, in which the Hf atom has 5 F and 1 O as neighbours. An O and an F beside that atom have traded sites. Around the vacancy, 1 of the surface's own O has changed site. That state's energy includes this, on which the methods can differ much. The whole face can rebuild to a lower form. Its own record lists a doubt.", "r²SCAN+rVV10": 3.54, "HSE06-D3(BJ)": 3.29, "rev-vdW-DF2": 2.78, "RPBE": 1.4, "ωB97M-V": 3.73}, {"member": "chlorinated monoclinic HfO₂(-111), with 9.2 Cl per nm²", "note": "[surface] + PMe₃ → [vacancy] + HfCl₄(PMe₃). It starts from a rebuilt surface, 0.76 eV below the prepared one in r²SCAN+rVV10, in which the Hf atom has already come out onto the surface, 3.2 Å from its site, and has 5 Cl and 1 O as neighbours. Some O and Cl have also changed sites. Around the vacancy, 1 of the surface's own O has changed site. That state's energy includes this, on which the methods can differ much. Its own record lists a doubt.", "r²SCAN+rVV10": 1.17, "HSE06-D3(BJ)": 1.38, "rev-vdW-DF2": 0.88, "ωB97M-V": 1.43}, {"member": "fluorinated monoclinic HfO₂(-111), with 18.3 F per nm²", "note": "[surface] + PMe₃ → [vacancy] + HfF₄(PMe₃). It starts from a rebuilt surface, 1.19 eV below the prepared one in r²SCAN+rVV10, in which the Hf atom has already come out onto the surface, 6.3 Å from its site, and has 6 F as neighbours. An O and an F have also traded sites 8 Å from that atom, which gives 0.2 eV of that gain. The whole face can rebuild to a lower form. Its own record lists a doubt.", "r²SCAN+rVV10": 1.79, "HSE06-D3(BJ)": 1.61, "rev-vdW-DF2": 1.34, "RPBE": 0.45, "ωB97M-V": 1.93}]}]}